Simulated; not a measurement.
{"formula": "Fr3Na(O2)4", "space_group": "I-42m", "property": "Bader charges", "method": {"name": "r²SCAN, with Bader's analysis of the density", "program": "our DFT code", "known_error": "In our tests on over 100 crystals, our DFT code's and VASP's mean charges of an element differed by 0.01 e in the median, and by about 0.3 e at most, in perchlorates, where our DFT code's match a calculation with all the electrons."}, "notes": ["A Bader charge is not an oxidation state: in a salt it's usually smaller, and in an alloy it also counts how the atoms share the space.", "Our own script averages the atoms' charges, and gives any maximum of the density on a bond between two like atoms of a non-metal or metalloid to those atoms.", "The values leave out spin–orbit coupling.", "The remaining notes are on the crystal's structure and ground state.", "Nearly all the compounds of Fr from which the hull is built are copies of like elements' compounds, so a missing competing phase is likelier than usual.", "Where the moments lie on non-metals, the gap in r²SCAN can be far narrower than a hybrid functional's.", "r²SCAN can choose the wrong magnetic order, or give one to a crystal that really has none."], "caution": "The crystal's structure or ground state is in some doubt; see the notes after the results.", "structure": {"cell": {"a": 8.034, "c": 8.435}, "sites": [["Fr", "2a", 0, 0, 0], ["Fr", "4d", 0, 0.5, 0.25], ["Na", "2b", 0, 0, 0.5], ["O", "8i", 0.1485, 0.1485, 0.3142], ["O", "8i", 0.2287, 0.2287, 0.4299]], "relaxed_in": "r²SCAN", "starting_structure": "a guess, made by putting other elements into another crystal's structure, with its cell estimated from like compounds, by learned potentials and a fit to DFT's volumes"}, "values": {"mean_charges_e": {"Fr": 0.9, "Na": 0.9, "O": -0.45}, "mean_basin_volumes_Å3": {"Fr": 40.5, "Na": 9.0, "O": 17.5}}, "ground_state": {"method": "r²SCAN", "program": "our DFT code", "energy_above_hull_meV_per_atom": 42, "magnetic_order": "antiferromagnetic", "kind_of_order_is_decided_in_this_method": false}, "notes_on_the_results": {"notes": ["The remaining notes are on the crystal's structure and ground state.", "Started from a learned potential's guess instead, DFT relaxes the crystal into another form, with space group I4/mmm and 22.48 Å³ per atom, which is 31 meV per atom lower, and which the energy above the hull doesn't count.", "The magnetic order is undecided, since the lowest states are too close to rank with confidence.", "The gap depends on the order: in r²SCAN and on the same k-points, another state, with a net moment of 2.0 μB per formula unit, has a gap that is 0.20 eV narrower."]}, "run_times": {"this_property": ["Our DFT code, r²SCAN single point with Bader charges (12 atoms, 192 k-points, spin-polarised): 37 s on 16 vCPUs (AMD EPYC)."]}}